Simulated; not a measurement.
{"formula": "Co4AlSe8", "space_group": "F-43m", "property": "Bader charges", "method": {"name": "r²SCAN, with Bader's analysis of the density", "program": "our DFT code", "known_error": "In our tests on over 100 crystals, our DFT code's and VASP's mean charges of an element differed by 0.01 e in the median, and by about 0.3 e at most, in perchlorates, where our DFT code's match a calculation with all the electrons."}, "notes": ["Sites are numbered by element in the order of the structure's list, and are given only where an element's atoms differ by 0.05 e or more.", "A Bader charge is not an oxidation state: in a salt it's usually smaller, and in an alloy it also counts how the atoms share the space.", "Our own script averages the atoms' charges, and gives any maximum of the density on a bond between two like atoms of a non-metal or metalloid to those atoms.", "Electrons between the atoms, as in an electride, count as an atom's unless the density has a maximum there."], "values": {"mean_charges_e": {"Co": 0.59, "Al": 2.18, "Se": -0.57}, "charges_of_unlike_sites_e": {"Se1": -0.84, "Se2": -0.3}, "mean_basin_volumes_Å3": {"Co": 10.4, "Al": 6.8, "Se": 25.7}}, "structure": {"cell": {"a": 10.051}, "sites": [["Co", "16e", 0.3792, 0.3792, 0.3792], ["Al", "4a", 0, 0, 0], ["Se", "16e", 0.1376, 0.1376, 0.1376], ["Se", "16e", 0.6115, 0.6115, 0.6115]], "relaxed_in": "r²SCAN", "starting_structure": "a guess, made by putting other elements into a known structure and scaling its cell"}, "ground_state": {"method": "r²SCAN", "program": "our DFT code", "energy_above_hull_meV_per_atom": 43, "magnetic_order": "none"}, "notes_on_the_results": {"notes": ["The remaining notes are on the crystal's structure and ground state.", "The ground state's Fermi level lies less than 0.1 eV below a gap of about 0.7 eV, with 1 hole between them for every 13 atoms."]}, "run_times": {"this_property": ["Our DFT code, r²SCAN single point with Bader charges (13 atoms, 7×7×7 k-mesh): 45 s on 4 vCPUs (Intel Xeon)."]}}